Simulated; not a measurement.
{"title": "Ordered monolayers of R–NH₂ (R = octadecyl) on bare Nb(110)", "method": "Plane-wave PAW DFT in VASP 6.6.1, at 0 K with no vibrations. rev-vdW-DF2 relaxed the structures, and r²SCAN+rVV10, optB88-vdW and BEEF-vdW are single points on those. The three vdW-DFs use VASP's recommended PAW datasets at 500 eV, and r²SCAN+rVV10 harder ones at 600 eV. The single points have real-space projectors, a dipole correction and on a metal a finer mesh of k-points than the relaxations. Smearing is Gaussian, of 0.15 eV on a metal and otherwise 0.03, and energies are extrapolated to none. At each density, rigid molecules with extended chains were packed from random starts, the learned potential PET-MAD-S with D3 relaxed and varied the best of those, and DFT relaxed the lowest few. The free molecule is the lowest of up to four conformers, with its chain extended.", "known_errors": "This kind of calculation missed our marks against measured monolayers, each of which was compared at its measured density, or else at the one with the lowest energy per molecule. For 33 layers the change of work function was off by 0.5 to 0.6 eV (69 to 87%, by the functional), mostly too negative, which is about as poor as guessing one value. Only 8 of those were measured from a clean face, and there rev-vdW-DF2 was off by 0.4 eV (56%). The tilts of 22 were off by 23° (109%), mostly too large. The thicknesses of 13 were off by 18%, and the densities of 18 by 19%, both mostly too small. The energies are unchecked. A second, harder search of 55 random layers found a packing over 0.1 eV lower for 3 of them, by up to 0.3 eV (16%). It moved their changes of work function, which depend strongly on the packing, by about 0.14 eV (12%) on average, and by up to 1.6 eV. Finer k-points moved 16 layers' energies by at most 0.02 eV (0.3% on average). The layer is a perfect crystal with at most three molecules in its cell, on a flat face. So small a cell can space the heads unevenly, which overstates a layer's crowding. A real layer has disordered chains, domains and pinholes, and may rebuild the face, as thiolates do on Cu, Ag and Au by binding adatoms. The search started from the stated form of the head, with acidic protons free to move, so another form may be lower. No barrier to forming the layer, or to its falling apart, was calculated. The energies leave out the entropy that a gas loses on binding, and any solvent, so they don't by themselves say which density forms. ", "face": {"name": "bare Nb(110)", "made": "The slab was cut from the bulk crystal, with 4 atomic layers. The lowest 2 are held at the bulk's places. It keeps the lattice constants of r²SCAN+rVV10, and was relaxed again in each layer's own cell."}, "molecule": {"formula": "C₁₈H₃₉N", "smiles": "NCCCCCCCCCCCCCCCCCC", "R": "octadecyl"}, "equation": "R–NH₂ → RNH₂*", "notation": "* marks what is on the face, and a negative energy is downhill from the clean face and the gas. A tilt is from the face's normal, and the thickness runs from the clean face's highest atom to each molecule's highest, both other than H, and is averaged over the cell's molecules. The change of work function is that of the vacuum level over the face, against that under the slab.", "layers": [{"molecules_per_nm²": 5.21, "area_per_molecule_Å²": 19.2, "molecules_in_the_cell": 2, "k_points": "5×9", "energy_of_the_equation_per_molecule_eV": {"rev-vdW-DF2": -2.32, "r²SCAN+rVV10": -2.39, "optB88-vdW": -2.95, "BEEF-vdW": -1.73}, "energy_per_area_in_rev-vdW-DF2_eV_per_nm²": -12.1, "change_of_work_function_eV": {"rev-vdW-DF2": -2.75, "r²SCAN+rVV10": -2.92, "optB88-vdW": -2.75, "BEEF-vdW": -2.72}, "work_function_of_the_clean_slab_eV": {"rev-vdW-DF2": 4.68, "r²SCAN+rVV10": 4.68, "optB88-vdW": 4.71, "BEEF-vdW": 4.68}, "tilt_of_each_tail_degrees": [25, 25], "thickness_Å": 23.5, "gauche_bonds_within_the_cell's_tails": 0, "each_molecule's_bonds_to_the_face_Å": ["N–Nb 2.41", "N–Nb 2.34"], "packings_relaxed_with_the_potential": 80, "DFT's_other_packings_above_it_eV_per_molecule": [0.04, 0.08]}, {"molecules_per_nm²": 4.34, "area_per_molecule_Å²": 23.0, "molecules_in_the_cell": 1, "k_points": "8×10", "energy_of_the_equation_per_molecule_eV": {"rev-vdW-DF2": -2.25, "r²SCAN+rVV10": -2.31, "optB88-vdW": -2.88, "BEEF-vdW": -1.71}, "energy_per_area_in_rev-vdW-DF2_eV_per_nm²": -9.8, "change_of_work_function_eV": {"rev-vdW-DF2": -2.63, "r²SCAN+rVV10": -2.8, "optB88-vdW": -2.63, "BEEF-vdW": -2.6}, "work_function_of_the_clean_slab_eV": {"rev-vdW-DF2": 4.68, "r²SCAN+rVV10": 4.67, "optB88-vdW": 4.71, "BEEF-vdW": 4.68}, "tilt_of_each_tail_degrees": [40], "thickness_Å": 19.9, "gauche_bonds_within_the_cell's_tails": 0, "each_molecule's_bonds_to_the_face_Å": ["N–Nb 2.37"], "packings_relaxed_with_the_potential": 70, "DFT's_other_packings_above_it_eV_per_molecule": [0.01, 0.03]}, {"molecules_per_nm²": 3.72, "area_per_molecule_Å²": 26.9, "molecules_in_the_cell": 2, "k_points": "4×8", "energy_of_the_equation_per_molecule_eV": {"rev-vdW-DF2": -2.45, "r²SCAN+rVV10": -2.55, "optB88-vdW": -3.08, "BEEF-vdW": -1.84}, "energy_per_area_in_rev-vdW-DF2_eV_per_nm²": -9.1, "change_of_work_function_eV": {"rev-vdW-DF2": -2.35, "r²SCAN+rVV10": -2.5, "optB88-vdW": -2.35, "BEEF-vdW": -2.32}, "work_function_of_the_clean_slab_eV": {"rev-vdW-DF2": 4.68, "r²SCAN+rVV10": 4.67, "optB88-vdW": 4.7, "BEEF-vdW": 4.67}, "tilt_of_each_tail_degrees": [50, 50], "thickness_Å": 17.2, "gauche_bonds_within_the_cell's_tails": 0, "each_molecule's_bonds_to_the_face_Å": ["N–Nb 2.37", "N–Nb 2.35"], "packings_relaxed_with_the_potential": 78, "DFT's_other_packings_above_it_eV_per_molecule": [0.02, 0.1]}], "between_the_densities": {"molecules_per_nm²_with_the_lowest_energy_per_molecule": {"rev-vdW-DF2": 3.72, "r²SCAN+rVV10": 3.72, "optB88-vdW": 3.72, "BEEF-vdW": 3.72}, "one_density_is_within_0.05_eV_of_the_lowest_in_every_method": true, "energy_of_each_added_molecule_eV": {"from 3.72 to 4.34 per nm²": {"rev-vdW-DF2": -1.0, "r²SCAN+rVV10": -0.9, "optB88-vdW": -1.7, "BEEF-vdW": -0.9}, "from 4.34 to 5.21 per nm²": {"rev-vdW-DF2": -2.6, "r²SCAN+rVV10": -2.8, "optB88-vdW": -3.3, "BEEF-vdW": -1.8}}, "note": "An added molecule's energy is a small difference between two layers, which magnifies their errors several times."}, "structure_of_one_layer": {"molecules_per_nm²": 4.34, "cell_Å": [[0.951, 5.379, 0.0], [-3.804, 2.69, 0.0], [0.0, 0.0, 54.0]], "atoms_Å": ["Nb -2.85 4.03 1.00 held", "Nb -1.90 5.38 3.33 held", "Nb -1.90 1.35 5.68", "Nb -0.92 2.73 7.84", "Nb 0.00 4.03 1.00 held", "Nb 0.00 0.00 3.33 held", "Nb -2.86 4.02 5.69", "Nb -1.90 5.39 7.86", "Nb -1.90 1.34 1.00 held", "Nb -0.95 2.69 3.33 held", "Nb 0.01 4.05 5.65", "Nb -0.02 -0.03 8.12", "N 0.19 0.28 10.45", "C -0.88 0.27 11.48", "C -1.19 -1.12 12.02", "C -2.13 -1.03 13.22", "C -2.53 -2.37 13.84", "C -3.28 -2.22 15.17", "C -3.73 -3.56 15.76", "C -4.39 -3.42 17.13", "C -4.84 -4.76 17.73", "C -5.46 -4.63 19.11", "C -5.91 -5.96 19.71", "C -6.52 -5.83 21.11", "C -6.96 -7.17 21.71", "C -7.54 -7.03 23.12", "C -7.99 -8.36 23.72", "C -8.55 -8.23 25.14", "C -8.99 -9.55 25.76", "C -9.51 -9.42 27.19", "C -9.95 -10.75 27.80", "H 0.57 1.24 10.34", "H 0.98 -0.31 10.74", "H -1.79 0.68 11.00", "H -0.60 0.93 12.32", "H -1.61 -1.74 11.21", "H -0.25 -1.60 12.34", "H -3.05 -0.49 12.93", "H -1.66 -0.40 14.00", "H -1.62 -2.98 14.01", "H -3.15 -2.94 13.13", "H -4.16 -1.57 15.03", "H -2.62 -1.70 15.89", "H -2.86 -4.24 15.84", "H -4.43 -4.06 15.06", "H -5.26 -2.74 17.06", "H -3.69 -2.93 17.83", "H -5.56 -5.25 17.04", "H -3.97 -5.44 17.78", "H -4.74 -4.14 19.80", "H -6.33 -3.94 19.06", "H -6.65 -6.44 19.04", "H -5.05 -6.65 19.75", "H -5.78 -5.36 21.78", "H -7.38 -5.14 21.08", "H -6.10 -7.86 21.73", "H -7.71 -7.64 21.04", "H -8.40 -6.33 23.10", "H -6.79 -6.56 23.78", "H -7.14 -9.07 23.73", "H -8.76 -8.83 23.07", "H -7.78 -7.76 25.79", "H -9.40 -7.52 25.13", "H -8.14 -10.26 25.75", "H -9.77 -10.01 25.12", "H -8.72 -8.96 27.82", "H -10.35 -8.70 27.20", "H -9.11 -11.46 27.84", "H -10.75 -11.21 27.19", "H -10.33 -10.62 28.82"]}, "run_times": ["rev-vdW-DF2 relaxation of a molecule in VASP, with the learned potential PET-MAD-S choosing the steps, 2 runs (58 atoms): 467 to 495 s each on 32 vCPUs (AMD EPYC).", "single points of a molecule in VASP, in rev-vdW-DF2, optB88-vdW, BEEF-vdW (58 atoms): 461 s on 32 vCPUs (AMD EPYC).", "single points of a molecule in VASP, in r²SCAN+rVV10 (58 atoms): 605 s on 32 vCPUs (AMD EPYC).", "search over packings with the learned potential PET-MAD-S and D3, 2 runs (136 to 144 atoms): 580 to 834 s each on 32 vCPUs (AMD EPYC, Intel Xeon).", "rev-vdW-DF2 relaxation in VASP, with the learned potential PET-MAD-S choosing the steps, 10 runs (70 to 144 atoms): 1,691 to 11,316 s each on 32 vCPUs (AMD EPYC, Intel Xeon).", "rev-vdW-DF2 relaxation in VASP, with the learned potential PET-MAD-S choosing the steps, 9 runs (12 to 28 atoms): 904 to 7,563 s each on 16 vCPUs (AMD EPYC, Intel Xeon).", "single points in VASP, in rev-vdW-DF2, optB88-vdW, BEEF-vdW, 6 runs (70 to 144 atoms): 2,560 to 7,930 s each on 32 vCPUs (AMD EPYC, Intel Xeon).", "single points in VASP, in rev-vdW-DF2, optB88-vdW, BEEF-vdW, 6 runs (12 to 28 atoms): 2,745 to 9,392 s each on 16 vCPUs (AMD EPYC, Intel Xeon).", "single points in VASP, in r²SCAN+rVV10, 6 runs (12 to 144 atoms): 3,152 to 10,745 s each on 32 vCPUs (AMD EPYC).", "single points in VASP, in rev-vdW-DF2, with spin, 3 runs (70 to 144 atoms): 1,138 to 3,821 s each on 32 vCPUs (AMD EPYC).", "search over packings with the learned potential PET-MAD-S and D3 (70 atoms): 285 s on 16 vCPUs (Intel Xeon)."]}